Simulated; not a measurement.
{"property": "ideal shear strength", "host": "Ag", "host_structure": "fcc", "load": "shear on (0 0 1) along [1 1 0]", "series": ["Ideal strengths of fcc Ag", "The ideal strength of fcc crystals in shear on (0 0 1) along [1 1 0]"], "definition": "The crystal's (0 0 1) planes, whose normal is z, are sheared evenly towards [1 1 0], which is x, with its atoms and the other five stresses relaxed. The ideal strength is the first peak of the true stress against the engineering strain, along a path that keeps the cell's periodicity and the symmetry that the load leaves. It is an upper bound for a crystal with no defects, and real ones usually fail far below it.", "method": "r²SCAN, PBEsol and RPBE each relaxed the crystal and followed its own path, in VASP 6.6.1 (a patched build), in a cell of 1 atom with 39,304 k-points and Methfessel–Paxton smearing of 0.3 eV. All values are from plane waves to 600 eV and the PAW dataset Ag_sv_GW. Stresses were corrected for the basis's Pulay stress. An optimiser of ours relaxed whatever the load's symmetry leaves free, until what was left should change the stress by about 1% or 0.02 GPa, though a point, even the peak, can be some 6% high where the crystal is about to give way. The highest point was then nudged, within that symmetry, and relaxed again more tightly. A fall of under 2% or 0.12 GPa isn't counted as a peak. The peak is the highest calculated point, so its strain can be off by half a step, and its stress can be about 2% low. The runs had no spin. r²SCAN's path was tested near its highest stress, and further back if it was unstable there. The test took the phonons by finite displacements (Phonopy), at the 32 wavevectors of a supercell of 32 atoms with 240 k-points, and long waves in every direction from the elastic constants under that stress. It misses instabilities at other wavevectors, and any that has healed by that strain. Wavevectors are in the conventional cell's reciprocal vectors. There is no spin–orbit coupling, zero-point motion or temperature.", "known_errors": "On the cases calculated so far, the main method missed its check against published measurements, most of them taken from abstracts or at second hand: a crystal's lowest limit in shear differed from the stress at an indenter's first pop-in by 38% (1.9 GPa) at the median of 22 crystals, and was the higher in 12, and the order was right in 83% of the pairs whose measurements differ by over 30%. In a sample of cases, a finer k-mesh with less smearing moved most peaks by under 1%, but several metals' by up to 7%. Where a curve pauses, the mesh can also decide whether that pause counts as the first peak, and so change the value severalfold. Single points in a second code, our DFT code, on the same structures gave most peak stresses within 2%, and all over 1 GPa within 6%. A metal's first slope is less certain than its peak. ", "peak_stress_GPa": {"r2SCAN": 4.64, "PBEsol": 5.55, "RPBE": 3.76}, "agreement": "The methods span 1.79 GPa, or 38% of their mean size.", "strain_at_the_peak_percent": {"r2SCAN": 21.0, "PBEsol": 21.0, "RPBE": 21.0}, "how_the_path_ends": {"r2SCAN, PBEsol and RPBE": "The stress passes through a smooth peak."}, "earlier_instability": "In r²SCAN the path becomes unstable at about 12.7% strain and 4.1 GPa, which is 88% of its highest stress, by a long elastic wave that runs along about (0, -1, 0) in x, y and z and moves the atoms along (0.9, 0, 0.4). Beyond that the crystal would leave this path. It may fail there, or turn into a less symmetric form that carries more, which wasn't followed.", "peak_stress_over_modulus_under_this_load_r2SCAN": 0.112, "unstrained_crystal": {"space_group": "Fm-3m (225)", "conventional_cell_to_which_the_indices_refer": {"r2SCAN": {"a_ang": 4.106}, "PBEsol": {"a_ang": 4.055}, "RPBE": {"a_ang": 4.211}}, "modulus_under_this_load_from_the_elastic_constants_r2SCAN_GPa": 42, "the_same_from_a_parabola_through_the_path's_first_three_points_r2SCAN_GPa": 41, "structure_r2SCAN": {"cell_ang": [[1.452, 1.452, 2.053], [1.452, -1.452, 2.053], [2.903, 0.0, 0.0]], "atoms_ang": ["Ag 0.000 0.000 0.000"]}}, "path_r2SCAN": {"columns": ["strain_percent", "stress_GPa", "energy_meV_per_atom", "volume_change_percent", "strain_along_z_percent", "the_Ag–Ag_bond_that_stretches_most_ang"], "rows": ["0.0 | 0.0 | 0.0 | 0.0 | 0.0 | 2.903", "1.4 | 0.58 | 0.4 | 0.0 | 0.0 | 2.918", "3.5 | 1.44 | 2.7 | 0.1 | 0.5 | 2.944", "7.0 | 2.79 | 10.8 | 0.4 | 1.6 | 2.992", "10.5 | 3.75 | 23.4 | 0.9 | 3.0 | 3.044", "14.0 | 4.31 | 38.8 | 1.5 | 4.7 | 3.099", "17.5 | 4.62 | 55.6 | 2.2 | 6.3 | 3.156", "21.0 | 4.64 | 73.0 | 2.9 | 8.0 | 3.213", "24.5 | 4.51 | 90.0 | 3.6 | 9.5 | 3.271"]}, "tests_of_stability_r2SCAN": {"columns": ["strain_percent", "lowest_phonon", "stiffness_of_the_softest_long_wave_GPa"], "rows": ["10.5 | 1.23 THz at q = (0.5, 0.5, 0.5) | 2.1", "14.0 | 0.82 THz at q = (0.5, 0.5, 0.5) | -1.3", "17.5 | 0.40i THz at q = (0.5, -0.5, 0) | -4.9"]}, "path_PBEsol_strain_percent_and_stress_GPa": "0.0 0.0; 1.4 0.71; 3.5 1.75; 7.0 3.31; 10.5 4.43; 14.0 5.09; 17.5 5.47; 21.0 5.55; 24.5 5.43; 28.0 5.18", "path_RPBE_strain_percent_and_stress_GPa": "0.0 0.0; 1.4 0.47; 3.5 1.15; 7.0 2.21; 10.5 2.97; 14.0 3.46; 17.5 3.72; 21.0 3.76; 24.5 3.69; 28.0 3.5", "at_the_highest_stress_r2SCAN": {"space_group": "C2/m (12)", "stresses_xx_yy_zz_yz_xz_xy_GPa_tension_positive": [0.0, 0.0, 0.0, 0.0, 4.64, 0.0], "bonds_in_the_cell_with_their_lengths_unstrained_and_here_ang": ["2 Ag–Ag: 2.90 to 3.21", "1 Ag–Ag: 2.90 to 2.87", "2 Ag–Ag: 2.90 to 2.81", "1 Ag–Ag: 2.90 to 2.80"], "structure": {"cell_ang": [[1.833, 1.433, 2.217], [1.833, -1.433, 2.217], [2.803, 0.0, 0.0]], "atoms_ang": ["Ag 0.000 0.000 0.000"]}}, "run_times": ["r²SCAN relaxation of the crystal, in VASP (1 atoms): 276 s on 16 vCPUs (AMD EPYC).", "r²SCAN relaxations along the path, in VASP, 8 runs (1 atoms): 1,288 to 2,347 s each on 16 vCPUs (AMD EPYC, Intel Xeon).", "r²SCAN phonons and stiffness of the unstrained crystal, in VASP (32 atoms): 4,095 s on 32 vCPUs (AMD EPYC).", "r²SCAN phonons and stiffness of the strained crystal, in VASP, 3 runs (32 atoms): 11,664 to 15,971 s each on 32 vCPUs (AMD EPYC, Intel Xeon).", "PBEsol relaxation of the crystal, in VASP (1 atoms): 75 s on 16 vCPUs (AMD EPYC).", "PBEsol relaxations along the path, in VASP, 3 runs (1 atoms): 1,106 to 1,473 s each on 16 vCPUs (AMD EPYC, Intel Xeon).", "RPBE relaxation of the crystal, in VASP (1 atoms): 79 s on 16 vCPUs (AMD EPYC).", "RPBE relaxations along the path, in VASP, 6 runs (1 atoms): 1,356 to 2,261 s each on 16 vCPUs (AMD EPYC)."]}